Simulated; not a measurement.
{"property": "segregation of a dopant, solute or vacancy to a planar fault", "host": "GaSb", "host_structure": "zinc-blende", "fault": "intrinsic stacking fault on (1 1 1)", "guest": "B on a site of Ga, neutral", "series": ["Guests on sites of Ga at the intrinsic stacking fault on (1 1 1) in zinc-blende GaSb"], "definition": "A segregation energy is that of the cell with the guest at a site, less that with it at the reference, 13.7 Å from the fault's middle. A negative one means that the fault binds the guest. The record is for this charge alone, which needn't be the stable one.", "method": "r²SCAN, with plane waves and PAW, in a fixed periodic cell of 192 sites, in which the faults lie 28 Å apart and the guest 15.0 Å from its images. The learned potential PET-MAD, which knows no charge, relaxed 20 starts, with the guest or its neighbours pushed off each site. r²SCAN relaxed every atom, from each ideal site, shaken and without symmetry. The plane waves faded out smoothly about a cutoff of 360 eV, with Gaussian smearing of 0.01 eV, and energies are taken to zero width. The k-mesh was 2×2×1, shifted off Γ. The DFT code's search for lower electronic states ran on each final structure, and included magnetic ones. HSE06 and PBEsol repeated the main sites as single points on r²SCAN's structures, at 300 and 300 eV. The structures were scaled by 0.997 for PBEsol, which brings the pure host to that functional's own volume. There is no spin–orbit coupling, and no vibration or temperature. Neighbours are listed out to 3.24 Å, or to 1.22 times the nearest one's distance if that is more.", "known_errors": "No segregation energy has been checked against a measurement. Wider or longer cells moved ten guests' energies by 0.003 eV (3%) on average, and at most by 0.019. A search with about three times the starts, and harder shakes, changed one of 32 cases drawn at random by over 0.01 eV: an interstitial H, by 0.08. None of those guests had a lone pair.", "segregation_energy_on_the_site_nearest_the_fault's_middle_eV": {"r2SCAN": 0.032, "HSE06": 0.027, "PBEsol": 0.021}, "agreement": "The methods agree on the sign. They span 0.011, or 41% of their mean size.", "lowest_site_near_the_fault": {"height_ang": 4.0, "segregation_energy_eV": {"r2SCAN": -0.006, "HSE06": -0.008, "PBEsol": -0.01}}, "sites": [{"height_ang": 0.45, "segregation_energy_eV": {"r2SCAN": 0.032, "HSE06": 0.027, "PBEsol": 0.021}, "r2SCAN": {"without_the_guest": {"stacking": "hexagonal", "neighbours_ang": "3 Sb at 2.658, 1 Sb at 2.669", "bader_charge_e": 0.38}, "neighbours_ang": "3 Sb at 2.366, 1 Sb at 2.390", "move_off_the_site_ang": 0.02, "bader_charge_e": -0.33, "gap_on_a_mesh_that_misses_the_band_edges_eV": 1.04}}, {"height_ang": -3.12, "segregation_energy_eV": {"r2SCAN": 0.046, "HSE06": 0.042, "PBEsol": 0.039}, "r2SCAN": {"without_the_guest": {"stacking": "hexagonal", "neighbours_ang": "3 Sb at 2.656, 1 Sb at 2.670", "bader_charge_e": 0.38}, "neighbours_ang": "3 Sb at 2.368, 1 Sb at 2.394", "move_off_the_site_ang": 0.01, "bader_charge_e": -0.33, "gap_on_a_mesh_that_misses_the_band_edges_eV": 1.03}}, {"height_ang": 4.0, "segregation_energy_eV": {"r2SCAN": -0.006, "HSE06": -0.008, "PBEsol": -0.01}, "r2SCAN": {"without_the_guest": {"stacking": "cubic", "neighbours_ang": "4 Sb at 2.656", "bader_charge_e": 0.38}, "neighbours_ang": "2 Sb at 2.367, 2 Sb at 2.371", "move_off_the_site_ang": 0.0, "bader_charge_e": -0.33, "gap_on_a_mesh_that_misses_the_band_edges_eV": 1.04}}, {"height_ang": 11.08, "segregation_energy_eV": {"r2SCAN": 0.001}, "r2SCAN": {"without_the_guest": {"stacking": "cubic", "neighbours_ang": "4 Sb at 2.655", "bader_charge_e": 0.38}, "neighbours_ang": "4 Sb at 2.371", "move_off_the_site_ang": 0.0, "bader_charge_e": -0.33, "gap_on_a_mesh_that_misses_the_band_edges_eV": 1.03}}, {"height_ang": -13.74, "role": "the reference", "stands_at_eV": 0.0, "r2SCAN": {"without_the_guest": {"stacking": "cubic", "neighbours_ang": "4 Sb at 2.655", "bader_charge_e": 0.38}, "neighbours_ang": "4 Sb at 2.371", "move_off_the_site_ang": 0.0, "bader_charge_e": -0.33, "gap_on_a_mesh_that_misses_the_band_edges_eV": 1.03}}], "change_in_the_fault's_energy_for_each_percent_of_those_sites_mJ_per_m2": {"about": "It's an estimate for dilute guests spread at random, with no segregation. One part sums the energies on the 3 atomic planes of Ga nearest the fault, and is uncertain by about 0.1, from the reference alone. The other is from the clean fault's energies in the DFT code under biaxial strains of ±2%, as each per cent changes the lattice by −0.146%, taken as alike along all axes.", "r2SCAN": -0.2, "its_parts": {"from_the_sites": 0.7, "from_the_lattice": -0.9}}, "relaxation_volume_at_the_reference_from_the_cell's_pressure_r2SCAN_ang3": -25.2, "clean_fault_r2SCAN": {"energy_mJ_per_m2": 48.8, "expansion_along_the_normal_ang": 0.031, "volume_for_each_site_ang3": 28.86}, "perfect_crystal_r2SCAN": {"space_group": "F-43m (216)", "unstrained_cell_to_which_the_indices_refer": {"a_ang": 6.132, "b_ang": 6.132, "c_ang": 6.132, "alpha": 90.0, "beta": 90.0, "gamma": 90.0}, "bulk_modulus_at_fixed_shape_and_sites_GPa": 54, "unstrained_gap_eV": 0.42}, "structures_r2SCAN": {"about": "The atoms are those nearest the guest, in Å from it, with z along the fault's normal.", "cell_ang": [[13.009, -7.511, 0.0], [0.0, 15.021, 0.0], [0.0, 0.0, 28.356]], "at_a_height_of_0.45_ang": ["B 0.000 0.000 0.000", "Sb -1.931 -1.115 -0.787", "Sb 0.001 2.233 -0.787", "Sb 1.934 -1.115 -0.787", "Sb 0.002 0.002 2.390", "Ga -2.109 -3.689 0.018", "Ga -4.249 0.018 0.018", "Ga 2.140 3.672 0.018", "Ga 4.250 0.018 0.018", "Ga 2.111 -3.689 0.018", "Ga -2.139 3.673 0.018", "Ga -2.116 -1.222 -3.482", "Ga 0.002 2.446 -3.482", "Ga 2.120 -1.222 -3.482", "Ga -2.126 -1.227 3.491", "Ga 0.003 2.460 3.491", "Ga 2.132 -1.227 3.490", "Sb 0.001 0.000 -4.484"], "at_the_reference": ["B 0.000 0.000 0.000", "Sb -0.001 -0.001 2.368", "Sb 1.937 1.118 -0.788", "Sb -0.001 -2.237 -0.788", "Sb -1.938 1.118 -0.788", "Ga 2.128 -1.230 3.459", "Ga -0.001 2.459 3.458", "Ga 2.117 1.222 -3.469", "Ga -2.130 -1.230 3.459", "Ga 0.000 -2.445 -3.469", "Ga -2.118 1.222 -3.469", "Ga 2.117 3.688 0.004", "Ga 4.253 -0.011 0.003", "Ga -2.136 -3.678 0.003", "Ga 2.134 -3.679 0.004", "Ga -4.253 -0.011 0.003", "Ga -2.119 3.688 0.003"]}, "run_times": ["r²SCAN relaxation of the perfect crystal, in the DFT code (2 atoms): 9 s on 8 vCPUs (AMD EPYC).", "r²SCAN relaxation of a fault, with single points of it and of the perfect crystal, in the DFT code (16 atoms): 70 s on 16 vCPUs (AMD EPYC).", "a search of a guest's sites and forms on the learned potential PET-MAD (192 atoms): 116 s on 16 vCPUs (AMD EPYC).", "r²SCAN runs of the wide cell without a guest, in the DFT code, 2 runs (192 atoms): 38 to 234 s each on 16 vCPUs (AMD EPYC).", "r²SCAN relaxation and single point of a guest at one site, in the DFT code, 5 runs (192 atoms): 485 to 913 s each on 16 vCPUs (AMD EPYC, Intel Xeon).", "HSE06 single points on r²SCAN's structures, in the DFT code (192 atoms): 98 s on one H100.", "PBEsol search for the perfect crystal's volume, in the DFT code (2 atoms): 5 s on 8 vCPUs (AMD EPYC).", "PBEsol single points on r²SCAN's structures, in the DFT code, 4 runs (192 atoms): 360 to 971 s each on 16 vCPUs (AMD EPYC, Intel Xeon, Intel Xeon 6975P-C)."]}